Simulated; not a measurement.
{"formula": "LiGd3S4", "space_group": "Pm-3m", "property": "magnetic ground state among collinear orders", "method": {"name": "r²SCAN", "program": "dft", "known_error": "On compounds whose moments are Gd's in our tests, it told rightly whether a magnet has a net moment or is an antiferromagnet in 74 of 88, and gave a net moment to 14 of the 68 antiferromagnets. Its competing phases and elements may have used any of our builds. Put on one zero, their energies agreed within 0.13 meV per atom in nine of ten, but about one magnetic run in fifty ended in another state."}, "notes": ["The moments are spins alone, and a site's is that within a sphere whose radius is about 0.4 of its atom's shortest bond.", "r²SCAN can choose the wrong magnetic order in a metal."], "caution": "Some of these results are doubtful; see the notes after them.", "values": {"magnetic_order": "antiferromagnetic", "kind_of_order_is_decided_in_this_method": true, "net_moment_μB_per_formula_unit": 0.0, "site_moments_μB": {"Gd": [7.02, -7.02]}, "list_of_orders": [{"order": "the ground state's order (spins opposed in half of the Gd–Gd pairs at 3.92 Å and all at 5.55 Å)", "energy_meV_per_magnetic_atom": -39}, {"order": "spins opposed in 2/3 of the Gd–Gd pairs at 3.92 Å and 1/3 at 5.55 Å", "energy_meV_per_magnetic_atom": -24}, {"order": "spins opposed in 1/3 of the Gd–Gd pairs at 3.92 Å and 1/3 at 5.55 Å", "energy_meV_per_magnetic_atom": -16.6}, {"order": "spins opposed in 2/3 of the Gd–Gd pairs at 3.92 Å and none at 5.55 Å", "energy_meV_per_magnetic_atom": -13.9}, {"order": "parallel spins", "energy_meV_per_magnetic_atom": 0}]}, "structure": {"cell": {"a": 5.55}, "sites": [["Li", "1a", 0, 0, 0], ["Gd", "3c", 0, 0.5, 0.5], ["S", "1b", 0.5, 0.5, 0.5], ["S", "3d", 0.5, 0, 0]], "relaxed_in": "r²SCAN", "starting_structure": "a guess, made by putting other elements into another crystal's structure, and relaxing or resizing it with learned potentials"}, "ground_state": {"method": "r²SCAN", "program": "dft", "energy_above_hull_meV_per_atom": 0}, "notes_on_the_results": {"notes": ["By their coarse meshes of k-points, the list's energies can be several meV off.", "Spins are opposed in half of the Gd–Gd pairs at 3.92 Å and in all at 5.55 Å. The spins form alternating (111) layers, 3.2 Å apart. The pairs that S bridges at over 140° are Gd–S–Gd at 5.55 Å (180°), all opposed.", "This is the lowest state found from five collinear starts. The list's distances and energies, per Gd, are from rougher runs with fewer k-points, on the structure relaxed from parallel spins. With the two compared states relaxed and with the full k-points, this state lies 43 meV per Gd below parallel spins.", "In its magnetic order, a distortion strains the crystal by up to 0.4%, which is averaged out in the structure that is given."]}}